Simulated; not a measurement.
{"material": "P6₂22 NbSi₂(10-10) on F-43m InSb(110)", "family": "metals on semiconductors and insulators", "design": {"substrate": "InSb", "film": "NbSi2", "fit": 1}, "method": "One abrupt interface between two stoichiometric slabs in vacuum, at 0 K, with the film strained to the substrate. Indices are on the axes of each space group's standard setting. Each crystal was relaxed beforehand in r²SCAN+rVV10 in VASP. The learned potential PET-MAD ranked its faces and endings, and with D3 chose the arrangement, and but for magnetic metals and some other magnets set the film's thinning and inner displacements and each slab's far face, which DFT holds as they are. r²SCAN+rVV10 in our DFT code (PAW, 480 eV, dipole correction) relaxed up to 6 Å on each side of the interface, and the same atoms of each slab alone, for up to three pairs of endings. The values are those of the pair with the highest work of separation less the cost of its two cuts, which is the potential's less what the bare slabs gain in DFT. Band edges are those of the unstrained bulk crystals in HSE06, plus any spin–orbit shift from r²SCAN in VASP, lined up by the atoms' potentials in each slab's middle, and followed to the interface along any field there.", "check_against_measurements": {"summary": "The barriers were compared with published measurements on 249 pairs, whatever face was measured and with a pair's two barriers related by its measured gap, and were 0.45 eV off for electrons and 0.53 for holes (root mean square), with the largest misses on wide gaps. Their differences between two substrates under one metal beat predicting none, though for electrons only narrowly without the gaps of over 5 eV, but those between two metals on one substrate didn't: they were 0.44 eV off against 0.38, though 70% of those measured at 0.2 eV or more had the right sign. The works were compared with those of 62 pairs, mostly from liquid drops on ceramics or glass and then raised by 28% (the median by which the solid metals' calculated surface energies exceed their liquids' measured surface tensions), and were 0.76 J/m² too high on average, most of all on nitrides, SiC and diamond, and their differences were worse than predicting none (1.04 against 0.54 J/m²). The dipole is unchecked. Where two metals' barriers were calculated to differ by 0.65 eV or more, the measured difference was typically a third of that, so a ranking of metals is the calculation's, and may not hold in real contacts. The 25 electron barriers that were calculated at 0.6 eV or less, with 1.5 eV or more for holes, were 0.5 eV too low on average. About a fifth of the library was added after this comparison: most of its magnets, ordered alloys and semimetals, every crystal of over 24 atoms, and those with Pr, Nd or a noble gas. Eleven electron barriers with those metals, seven of them Cr's, were then 0.77 eV off, or 0.43 without Cr on BN, which was 2.2 eV too low. Three more were stopped unfinished.", "properties": {"electron barrier": {"bar": "missed, with an error in a change of substrate of 0.63 eV, against a bar of 0.40 and 1.31 for predicting no change", "least_change_taken_as_resolved": "0.65 eV"}, "hole barrier": {"bar": "missed, with an error in a change of substrate of 0.80 eV, against a bar of 0.40 and 1.71 for predicting no change", "least_change_taken_as_resolved": "0.8 eV"}}, "failed": {"a barrier's change between two metals on one substrate": "an error of 0.44 eV, against a bar of 0.40 and 0.38 for predicting no change", "work of separation": "an error in a change of 1.04 J/m², against a bar of 0.45 and 0.54 for predicting no change"}}, "known_limit": "Against measurements of liquid metals on crystals with a gap, this method's works of separation did worse than predicting no change. They are those of ideal, clean faces, and can be many times the measured ones, above all on diamond, SiC and nitrides. Our DFT code often warns that a k-mesh, which is shifted off Γ, lacks the crystal's symmetry. For 107 bulk crystals with that warning, the HSE06 gaps were within 0.1 eV of VASP's. Its effect on the slabs is untested.", "warnings": ["Nothing tests how far the two crystals would react in time, or whether this interface could be grown. Other faces, endings or oxygen contents can give very different values."], "caution": "Some of these results are doubtful; see the notes after them.", "substrate": {"formula": "InSb", "space_group": "F-43m", "lattice_lengths_A": [6.528, 6.528, 6.528], "face": "(110)", "cells_in_the_ending": 1, "outer_planes_before_relaxing": "InSb, InSb at 2.3 Å", "on_the_relaxed_bare_face": "each element's outermost atom lies at a depth of 0.0 Å for Sb and 0.8 Å for In", "hse06_gap_eV": 0.09, "r2scan_rvv10_gap_without_spin_orbit_coupling_eV": 0.09, "spin_orbit_coupling_included": true, "bare_ionisation_energy_eV": 4.59, "bare_electron_affinity_eV": 4.5}, "film": {"formula": "NbSi2", "space_group": "P6_222", "lattice_lengths_A": [4.785, 4.785, 6.576], "face": "(10-10)", "cells_in_the_ending": 1, "outer_planes_before_relaxing": "Nb, Si₂ at 0.7 Å, Si at 1.3 Å, Nb₂ at 2.1 Å", "on_the_relaxed_bare_face": "each element's outermost atom lies at a depth of 0.0 Å for Nb and 0.5 Å for Si", "note": "The lattice lengths are the unstrained crystal's, and the bare levels the strained film's.", "bare_work_function_eV": 3.56}, "fit": "1 cell of NbSi₂(10-10) on 1 of InSb(110), with [1-210] along [1-10], in 30.1 Å² and 47 atoms; the film is strained by −0.7% and −3.5% in the plane and +0.8% along its normal", "values": {"electron_barrier_eV": -0.22, "hole_barrier_eV": 0.31, "work_of_separation_J_per_m2": 1.6, "shortest_distance_across_A": 2.72, "interface_dipole_eV": -0.73}, "standard_errors": {"electron_barrier_eV": 0.22, "hole_barrier_eV": 0.22, "interface_dipole_eV": 0.22}, "definitions": {"electron_barrier_eV": "The substrate's conduction edge less the Fermi level.", "hole_barrier_eV": "The Fermi level less the substrate's valence edge.", "work_of_separation_J_per_m2": "The energy to part the interface into two relaxed slabs, with the film still strained.", "shortest_distance_across_A": "The shortest distance between an atom of the substrate and one of the film.", "interface_dipole_eV": "How far joining raises the film's levels against the substrate's, from where a common vacuum level puts them.", "standard_errors": "Rough allowances for tied endings, a field in a slab, charge in r²SCAN's bands or a semimetal's gap on the k-mesh. They aren't statistical, and leave out the method's own error."}, "search": ["the learned potential PET-MAD, with D3's dispersion, relaxed 30 placings of 3 pairs of endings, and has a work of separation of 1.73 J/m² for this one", "InSb ends, before relaxing and in one cell of its face, in InSb, InSb at 2.3 Å", "NbSi₂ ends, before relaxing and in one cell of its face, in Nb, Si₂ at 0.7 Å, Si at 1.3 Å, Nb₂ at 2.1 Å", "NbSi₂ is chiral, and the search may have laid it in either hand"], "other_endings": ["in the same DFT with NbSi₂ ending in Si₂, Si at 0.7 Å, Nb₂ at 1.4 Å, Si at 2.2 Å, which ranks 0.22 J/m² behind: electron barrier 0.08 eV, hole barrier 0.01 eV, dipole −0.04 eV and work of separation 1.38 J/m², with a bare work function of 4.54 eV for NbSi₂ and Si–Sb nearest across (its joined cell's furthest atom, of Si, moved 0.32 Å; less sure, for charge in r²SCAN's own bands)", "in the same DFT with NbSi₂ ending in Si₂, Nb at 0.7 Å, Si₂ at 1.3 Å, Si at 2.0 Å, which ranks 0.49 J/m² behind: electron barrier −0.38 eV, hole barrier 0.47 eV, dipole +0.63 eV and work of separation 1.33 J/m², with a bare work function of 4.76 eV for NbSi₂ and Si–Sb nearest across (its joined cell's furthest atom, of In, moved 0.80 Å; less sure, for charge in r²SCAN's own bands and a negative barrier)"], "bonding": "shortest distance across 2.72 Å (Si–In, the film's atom first); contacts within 1.17 times their covalent radii and 0.7 Å of both atoms' shortest: Si–In 6.6 per nm² at 2.72–2.84 Å, Nb–Sb 6.6 per nm² at 2.91–2.92 Å, Nb–In 3.3 per nm² at 3.12 Å", "structure": {"cell_A": [[4.616, 0.0, 0.0], [0.0, 6.528, 0.0], [0.0, 0.0, 48.0]], "symbols": "In Sb In Sb In Sb In Sb In Sb In Sb In Sb In Sb In Sb In Sb Si Si Si Nb Nb Si Si Si Nb Si Si Si Nb Nb Si Si Si Nb Si Si Si Nb Nb Si Si Si Nb", "substrate_atoms": 20, "positions_from_the_learned_potential_A": [[2.3, 3.73, 7.65], [0.0, 5.1, 6.83], [0.01, 6.47, 9.33], [2.31, 1.58, 9.43], [2.31, 3.26, 11.7], [0.0, 4.9, 11.7], [0.0, 0.0, 14.01], [2.31, 1.63, 14.01], [2.31, 3.26, 16.32], [0.0, 4.9, 16.32], [0.0, 0.0, 18.63], [2.31, 1.63, 18.63], [2.31, 3.26, 20.93], [0.0, 4.9, 20.93], [0.0, 0.0, 23.24], [2.31, 1.63, 23.24], [2.37, 3.28, 25.51], [0.05, 4.9, 25.57], [4.07, 5.91, 28.16], [2.28, 1.73, 27.87], [3.27, 3.95, 41.16], [1.29, 0.08, 41.17], [4.58, 2.01, 40.67], [1.07, 4.23, 39.95], [3.48, 6.32, 39.95], [2.27, 2.01, 39.35], [1.2, 6.36, 38.52], [3.35, 4.19, 38.52], [4.58, 2.01, 37.89], [1.16, 4.17, 37.24], [3.39, 6.37, 37.24], [2.27, 2.01, 36.6], [3.43, 4.2, 35.82], [1.12, 6.35, 35.82], [4.58, 2.01, 35.06], [3.48, 6.36, 34.39], [1.07, 4.19, 34.39], [2.28, 2.01, 33.76], [3.48, 4.18, 33.08], [1.06, 6.37, 33.11], [4.59, 2.02, 32.41], [1.14, 4.2, 31.69], [3.4, 6.36, 31.72], [2.3, 2.05, 30.84], [1.06, 6.43, 30.43], [3.48, 4.19, 30.2], [4.61, 2.0, 29.6]], "relaxed_positions_A": [[2.3, 3.73, 7.65], [0.0, 5.1, 6.83], [0.01, 6.47, 9.33], [2.31, 1.58, 9.43], [2.31, 3.26, 11.7], [0.0, 4.9, 11.7], [0.0, 0.0, 14.01], [2.31, 1.63, 14.01], [2.31, 3.26, 16.32], [0.0, 4.9, 16.32], [0.0, 0.0, 18.63], [2.31, 1.63, 18.63], [2.31, 3.26, 20.93], [0.0, 4.9, 20.93], [0.0, 0.0, 23.24], [2.31, 1.63, 23.24], [2.44, 3.26, 25.52], [0.12, 4.9, 25.57], [4.0, 5.86, 28.13], [2.28, 1.7, 27.88], [3.26, 3.98, 41.21], [1.28, 0.11, 41.21], [4.57, 2.04, 40.71], [1.06, 4.25, 40.0], [3.47, 6.35, 39.99], [2.27, 2.04, 39.4], [1.19, 6.38, 38.57], [3.34, 4.22, 38.57], [4.57, 2.04, 37.93], [1.15, 4.2, 37.29], [3.38, 6.4, 37.28], [2.26, 2.04, 36.64], [3.42, 4.23, 35.86], [1.11, 6.38, 35.86], [4.57, 2.04, 35.11], [3.45, 6.38, 34.42], [1.07, 4.22, 34.42], [2.27, 2.04, 33.77], [3.49, 4.2, 33.1], [1.04, 6.4, 33.12], [4.58, 2.04, 32.43], [1.15, 4.22, 31.7], [3.37, 6.4, 31.73], [2.28, 2.06, 30.83], [1.01, 6.41, 30.39], [3.53, 4.21, 30.25], [4.59, 2.01, 29.62]], "largest_force_eV_per_A": 0.024}, "notes_on_the_results": {"warnings": ["r²SCAN inverts InSb's bands, at least with spin–orbit coupling, so its shifts are those of its p and s levels at Γ, which were told apart once beforehand. Its edges are less sure for that.", "The Fermi level has reached r²SCAN's own conduction band, whose carriers hold it back, so the barriers are less sure. The edges are read just behind the relaxed atoms.", "A negative barrier's size isn't reliable, since the edges were corrected after the charge had settled, and the k-mesh misses the band's extremum. It means that there is little or no barrier, and that the other is about the gap."]}, "run_times": ["structure search with the learned potential PET-MAD and D3 (47 atoms): 153 s on 16 vCPUs (AMD EPYC).", "r²SCAN+rVV10 potentials and edges of a bulk crystal in our DFT code (2 atoms): 5 s on 16 vCPUs (AMD EPYC).", "HSE06 band edges of a bulk crystal in our DFT code (2 atoms): 6 s on 16 vCPUs (AMD EPYC).", "r²SCAN+rVV10 relaxation of a slab in our DFT code, 7 runs (20 to 47 atoms): 23 to 179 s each on 16 vCPUs (AMD EPYC, Intel Xeon).", "r²SCAN+rVV10 single point of a slab in our DFT code, 7 runs (20 to 47 atoms): 25 to 197 s each on 16 vCPUs (Intel Xeon)."]}